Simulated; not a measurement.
{"material": "P2₁/c Ca₃WO₆(010) on F-43m ZnSe(110)", "family": "junctions of semiconductors and insulators", "design": {"substrate": "ZnSe", "film": "Ca3WO6", "fit": 1}, "method": "One abrupt interface between two stoichiometric slabs in vacuum, at 0 K, with the film strained to the substrate. Indices are on the axes of each space group's standard setting. Each crystal was relaxed beforehand in r²SCAN+rVV10 in VASP. The learned potential PET-MAD ranked its faces and endings, and with D3 chose the arrangement, and but for magnetic metals and some other magnets set the film's thinning and inner displacements and each slab's far face, which DFT holds as they are. r²SCAN+rVV10 in our DFT code (PAW, 480 eV, dipole correction) relaxed up to 6 Å on each side of the interface, and the same atoms of each slab alone, for up to three pairs of endings. The values are those of the pair with the highest work of separation less the cost of its two cuts, which is the potential's less what the bare slabs gain in DFT. Band edges are those of the unstrained bulk crystals in HSE06, plus any spin–orbit shift from r²SCAN in VASP, lined up by the atoms' potentials in each slab's middle, and followed to the interface along any field there.", "check_against_measurements": {"summary": "The valence offsets were compared with published measurements on 103 pairs, whatever face was measured, and the conduction offsets on 40, many of them derived from measured gaps. They were 0.91 and 0.93 eV off (root mean square). Half of the valence offsets were within 0.38 eV, but 19 missed by over 1 eV, and the worst by 3.9 eV. Sorted afterwards, those with a face that is said to be made neutral by a partly filled plane, or with a warning of a field, did no better than predicting no change, and those with a gap of over 6 eV were about 1.2 eV off. The work and the dipole are unchecked. About a fifth of the library was added after this comparison: most of its magnets, ordered alloys and semimetals, every crystal of over 24 atoms, and those with Pr, Nd or a noble gas.", "properties": {"valence offset": {"bar": "missed, with a mean error in a change of 0.92 eV, against a bar of 0.35 and 1.76 for predicting no change", "least_change_taken_as_resolved": "0.95 eV"}, "conduction offset": {"bar": "missed, with a mean error in a change of 0.70 eV, against a bar of 0.35 and 1.42 for predicting no change", "least_change_taken_as_resolved": "0.95 eV"}}}, "known_limit": "Our DFT code often warns that a k-mesh, which is shifted off Γ, lacks the crystal's symmetry. For 107 bulk crystals with that warning, the HSE06 gaps were within 0.1 eV of VASP's. Its effect on the slabs is untested.", "warnings": ["Nothing tests how far the two crystals would react in time, or whether this interface could be grown. Other faces, endings or oxygen contents can give very different values."], "substrate": {"formula": "ZnSe", "space_group": "F-43m", "lattice_lengths_A": [5.645, 5.645, 5.645], "face": "(110)", "cells_in_the_ending": 1, "outer_planes_before_relaxing": "ZnSe, ZnSe at 2.0 Å", "on_the_relaxed_bare_face": "each element's outermost atom lies at a depth of 0.0 Å for Se and 0.6 Å for Zn", "hse06_gap_eV": 2.34, "r2scan_rvv10_gap_without_spin_orbit_coupling_eV": 1.87, "spin_orbit_coupling_included": true, "bare_ionisation_energy_eV": 6.18, "bare_electron_affinity_eV": 3.84}, "film": {"formula": "Ca3WO6", "space_group": "P2_1/c", "lattice_lengths_A": [5.518, 5.811, 9.664], "face": "(010)", "cells_in_the_ending": 1, "outer_planes_before_relaxing": "O₂, CaO at 1.0 Å, CaW at 1.3 Å, CaO at 1.6 Å", "on_the_relaxed_bare_face": "each element's outermost atom lies at a depth of 0.0 Å for O, 0.7 Å for Ca and 1.2 Å for W", "note": "The lattice lengths are the unstrained crystal's, and the bare levels the strained film's.", "hse06_gap_eV": 4.62, "r2scan_rvv10_gap_without_spin_orbit_coupling_eV": 3.63, "spin_orbit_coupling_included": true, "bare_ionisation_energy_eV": 7.33, "bare_electron_affinity_eV": 2.71}, "fit": "1 cell of Ca₃WO₆(010) on 2 of ZnSe(110), with [100] along [001], in 45.1 Å² and 110 atoms; the film is strained by +2.3% and +0.1% in the plane and −0.9% along its normal", "values": {"valence_offset_eV": -2.35, "conduction_offset_eV": -0.07, "work_of_separation_J_per_m2": 1.12, "shortest_distance_across_A": 1.92, "interface_dipole_eV": -1.2, "alignment": "between types I and II, as the two conduction edges are nearly level"}, "standard_errors": {}, "definitions": {"valence_offset_eV": "The film's valence edge less the substrate's.", "conduction_offset_eV": "The film's conduction edge less the substrate's.", "work_of_separation_J_per_m2": "The energy to part the interface into two relaxed slabs, with the film still strained.", "shortest_distance_across_A": "The shortest distance between an atom of the substrate and one of the film.", "interface_dipole_eV": "How far joining raises the film's levels against the substrate's, from where a common vacuum level puts them."}, "search": ["the learned potential PET-MAD, with D3's dispersion, relaxed 32 placings of 2 pairs of endings, and has a work of separation of 1.14 J/m² for this one", "ZnSe ends, before relaxing and in one cell of its face, in ZnSe, ZnSe at 2.0 Å", "Ca₃WO₆ ends, before relaxing and in one cell of its face, in O₂, CaO at 1.0 Å, CaW at 1.3 Å, CaO at 1.6 Å"], "other_endings": ["in the same DFT with Ca₃WO₆ ending in O, O at 0.6 Å, CaO at 1.3 Å, CaW at 1.6 Å (the cut goes through a plane of O₂, and leaves it partly filled, with O), which ranks 0.41 J/m² behind: valence offset −1.91 eV, conduction offset +0.37 eV, dipole −0.64 eV and work of separation 0.72 J/m², with a bare ionisation energy of 7.45 eV for Ca₃WO₆ and O–Zn nearest across (its joined cell's furthest atom, of Zn, moved 0.76 Å)"], "bonding": "shortest distance across 1.92 Å (O–Zn, the film's atom first); contacts within 1.17 times their covalent radii and 0.7 Å of both atoms' shortest: O–Zn 4.4 per nm² at 1.92–2.06 Å, Ca–Se 8.9 per nm² at 2.90–3.37 Å", "structure": {"cell_A": [[0.0, 5.645, 0.0], [-7.983, 0.0, 0.0], [0.0, 0.0, 53.76]], "symbols": "Zn Se Zn Se Zn Se Zn Se Zn Se Zn Se Zn Se Zn Se Zn Se Zn Se Zn Se Zn Se Zn Se Zn Se Zn Se Zn Se Zn Se Zn Se Zn Se Zn Se O O Ca O Ca W O Ca O O O O Ca O Ca W O Ca O O O O Ca O Ca W O Ca O O O O Ca O Ca W O Ca O O O O Ca O Ca W O Ca O O O O Ca O Ca W O Ca O O O O Ca O Ca W O Ca O O", "substrate_atoms": 40, "positions_from_the_learned_potential_A": [[-2.0, 3.24, 8.05], [-0.0, 4.36, 7.42], [-3.99, 5.63, 9.49], [-2.0, 1.41, 9.59], [-1.99, 2.83, 11.59], [-3.99, 4.25, 11.55], [-3.99, 0.0, 13.56], [-2.0, 1.41, 13.56], [-2.0, 2.82, 15.55], [-3.99, 4.23, 15.55], [-3.99, 0.0, 17.55], [-2.0, 1.41, 17.55], [-2.0, 2.82, 19.55], [-3.99, 4.23, 19.55], [-3.99, 0.01, 21.54], [-1.99, 1.41, 21.54], [-2.01, 2.81, 23.55], [-3.98, 4.24, 23.52], [-4.06, 0.02, 25.48], [-2.04, 1.49, 25.61], [-5.99, 3.24, 8.05], [-3.99, 4.36, 7.42], [-7.98, 5.63, 9.49], [-5.99, 1.41, 9.59], [-5.99, 2.83, 11.59], [-7.98, 4.25, 11.55], [0.0, 0.0, 13.56], [-5.99, 1.41, 13.56], [-5.99, 2.82, 15.55], [0.0, 4.23, 15.55], [0.0, 0.0, 17.55], [-5.99, 1.41, 17.55], [-5.99, 2.82, 19.55], [0.0, 4.23, 19.55], [-0.01, 5.63, 21.55], [-5.99, 1.4, 21.51], [-5.97, 2.84, 23.48], [-0.01, 4.21, 23.53], [-7.94, 0.08, 25.43], [-5.98, 1.51, 25.48], [-7.9, 1.07, 46.34], [-3.63, 1.68, 46.24], [-5.88, 0.6, 45.6], [-2.08, 3.79, 45.78], [-7.87, 3.12, 45.64], [-3.7, 3.13, 45.15], [-5.61, 2.88, 45.15], [-1.77, 0.37, 45.4], [-4.15, 4.93, 44.66], [-7.26, 5.04, 44.08], [-3.29, 2.39, 43.57], [-0.16, 2.04, 43.56], [-6.04, 3.29, 42.82], [-1.64, 5.44, 42.94], [-3.82, 0.33, 42.57], [-7.84, 0.41, 42.6], [-6.01, 1.02, 42.3], [-1.65, 3.2, 42.16], [-7.48, 4.5, 41.49], [-4.41, 4.16, 41.28], [-0.42, 1.34, 40.96], [-3.45, 1.65, 40.7], [-5.82, 0.32, 40.0], [-2.07, 3.87, 39.98], [-7.85, 3.23, 39.68], [-3.86, 3.22, 39.68], [-5.65, 2.57, 39.38], [-1.9, 0.48, 39.36], [-4.28, 4.8, 38.66], [-7.31, 5.11, 38.41], [-3.31, 2.29, 38.08], [-0.28, 1.98, 37.82], [-5.89, 3.31, 37.12], [-1.66, 5.4, 37.1], [-3.86, 0.4, 36.8], [-7.85, 0.4, 36.8], [-6.06, 1.05, 36.51], [-1.83, 3.14, 36.48], [-7.44, 4.47, 35.78], [-4.41, 4.16, 35.52], [-0.42, 1.34, 35.2], [-3.45, 1.65, 34.94], [-5.82, 0.32, 34.24], [-2.07, 3.87, 34.22], [-7.85, 3.23, 33.92], [-3.86, 3.22, 33.92], [-5.65, 2.57, 33.63], [-1.9, 0.48, 33.6], [-4.28, 4.8, 32.91], [-7.31, 5.11, 32.65], [-3.26, 2.29, 32.33], [-0.2, 1.98, 32.07], [-6.05, 3.24, 31.38], [-1.7, 5.47, 31.3], [-3.88, 0.47, 31.08], [-7.83, 0.38, 31.02], [-6.05, 0.97, 30.71], [-1.65, 3.2, 30.81], [-7.55, 4.43, 30.04], [-4.29, 4.08, 30.06], [-0.39, 1.37, 29.47], [-3.64, 1.42, 28.9], [-6.03, 0.32, 28.35], [-2.14, 3.54, 28.55], [-0.0, 3.03, 27.75], [-4.04, 3.22, 28.49], [-5.8, 2.72, 28.33], [-1.83, 0.12, 28.16], [-4.18, 4.59, 27.23], [-7.84, 5.13, 27.23]], "relaxed_positions_A": [[-2.0, 3.24, 8.05], [-0.0, 4.36, 7.42], [-3.99, 5.63, 9.49], [-2.0, 1.41, 9.59], [-1.99, 2.83, 11.59], [-3.99, 4.25, 11.55], [-3.99, 0.0, 13.56], [-2.0, 1.41, 13.56], [-2.0, 2.82, 15.55], [-3.99, 4.23, 15.55], [-3.99, 0.0, 17.55], [-2.0, 1.41, 17.55], [-2.0, 2.82, 19.55], [-3.99, 4.23, 19.55], [-3.99, 0.01, 21.53], [-1.99, 1.41, 21.55], [-2.01, 2.81, 23.54], [-3.98, 4.24, 23.53], [-4.05, 0.01, 25.48], [-2.04, 1.5, 25.61], [-5.99, 3.24, 8.05], [-3.99, 4.36, 7.42], [-7.98, 5.63, 9.49], [-5.99, 1.41, 9.59], [-5.99, 2.83, 11.59], [-7.98, 4.25, 11.55], [0.0, 0.0, 13.56], [-5.99, 1.41, 13.56], [-5.99, 2.82, 15.55], [0.0, 4.23, 15.55], [0.0, 0.0, 17.55], [-5.99, 1.41, 17.55], [-5.99, 2.82, 19.55], [0.0, 4.23, 19.55], [-0.01, 5.63, 21.55], [-5.99, 1.4, 21.52], [-5.97, 2.84, 23.49], [-0.01, 4.22, 23.54], [-7.94, 0.09, 25.44], [-5.97, 1.52, 25.51], [-7.9, 1.06, 46.35], [-3.64, 1.67, 46.25], [-5.89, 0.59, 45.6], [-2.08, 3.78, 45.79], [-7.88, 3.11, 45.65], [-3.71, 3.12, 45.16], [-5.62, 2.87, 45.15], [-1.77, 0.36, 45.41], [-4.16, 4.92, 44.67], [-7.27, 5.03, 44.09], [-3.3, 2.38, 43.57], [-0.17, 2.03, 43.56], [-6.04, 3.28, 42.83], [-1.64, 5.43, 42.95], [-3.82, 0.32, 42.58], [-7.85, 0.4, 42.61], [-6.02, 1.01, 42.3], [-1.66, 3.19, 42.16], [-7.49, 4.49, 41.5], [-4.41, 4.15, 41.29], [-0.42, 1.33, 40.97], [-3.45, 1.64, 40.7], [-5.82, 0.31, 40.01], [-2.07, 3.86, 39.98], [-7.85, 3.22, 39.69], [-3.86, 3.21, 39.69], [-5.66, 2.56, 39.39], [-1.9, 0.47, 39.37], [-4.28, 4.79, 38.67], [-7.31, 5.1, 38.41], [-3.31, 2.28, 38.09], [-0.28, 1.97, 37.83], [-5.89, 3.3, 37.13], [-1.66, 5.39, 37.11], [-3.86, 0.39, 36.81], [-7.85, 0.39, 36.81], [-6.06, 1.04, 36.51], [-1.83, 3.13, 36.49], [-7.44, 4.46, 35.79], [-4.41, 4.15, 35.53], [-0.42, 1.33, 35.21], [-3.45, 1.64, 34.95], [-5.82, 0.31, 34.25], [-2.07, 3.86, 34.23], [-7.85, 3.22, 33.93], [-3.86, 3.21, 33.93], [-5.66, 2.56, 33.63], [-1.9, 0.47, 33.61], [-4.28, 4.79, 32.91], [-7.31, 5.1, 32.65], [-3.26, 2.27, 32.34], [-0.2, 1.98, 32.09], [-6.05, 3.23, 31.37], [-1.7, 5.46, 31.32], [-3.88, 0.46, 31.08], [-7.84, 0.38, 31.02], [-6.05, 0.96, 30.72], [-1.66, 3.19, 30.81], [-7.56, 4.42, 30.05], [-4.28, 4.07, 30.07], [-0.4, 1.36, 29.48], [-3.64, 1.42, 28.91], [-6.03, 0.32, 28.34], [-2.14, 3.54, 28.57], [0.0, 3.03, 27.76], [-4.04, 3.22, 28.5], [-5.8, 2.72, 28.36], [-1.84, 0.11, 28.15], [-4.18, 4.6, 27.24], [-7.84, 5.13, 27.25]], "largest_force_eV_per_A": 0.075}, "run_times": ["structure search with the learned potential PET-MAD and D3 (110 atoms): 222 s on 16 vCPUs (AMD EPYC).", "r²SCAN+rVV10 potentials and edges of a bulk crystal in our DFT code, 2 runs (2 to 20 atoms): 5 to 10 s each on 16 vCPUs (Intel Xeon).", "HSE06 band edges of a bulk crystal in our DFT code (2 atoms): 6 s on 16 vCPUs (AMD EPYC).", "HSE06 band edges of a bulk crystal in our DFT code (20 atoms): 14 s on 60 vCPUs (Intel Xeon).", "r²SCAN+rVV10 relaxation of a slab in our DFT code, 5 runs (40 to 110 atoms): 48 to 486 s each on 16 vCPUs (Intel Xeon).", "r²SCAN+rVV10 single point of a slab in our DFT code, 5 runs (40 to 110 atoms): 64 to 475 s each on 16 vCPUs (Intel Xeon)."]}